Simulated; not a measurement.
{"material": "P4₂/mnm GeO₂(101) on R-3 ZnTiO₃(0001)", "family": "junctions of semiconductors and insulators", "design": {"substrate": "ZnTiO3", "film": "GeO2", "fit": 1}, "method": "One abrupt interface between two stoichiometric slabs in vacuum, at 0 K, with the film strained to the substrate. Indices are on the axes of each space group's standard setting. Each crystal was relaxed beforehand in r²SCAN+rVV10 in VASP. The learned potential PET-MAD ranked its faces and endings, and with D3 chose the arrangement, and but for magnetic metals and some other magnets set the film's thinning and inner displacements and each slab's far face, which DFT holds as they are. r²SCAN+rVV10 in our DFT code (PAW, 480 eV, dipole correction) relaxed up to 6 Å on each side of the interface, and the same atoms of each slab alone, for up to three pairs of endings. The values are those of the pair with the highest work of separation less the cost of its two cuts, which is the potential's less what the bare slabs gain in DFT. Band edges are those of the unstrained bulk crystals in HSE06, plus any spin–orbit shift from r²SCAN in VASP, lined up by the atoms' potentials in each slab's middle, and followed to the interface along any field there.", "check_against_measurements": {"summary": "The valence offsets were compared with published measurements on 103 pairs, whatever face was measured, and the conduction offsets on 40, many of them derived from measured gaps. They were 0.91 and 0.93 eV off (root mean square). Half of the valence offsets were within 0.38 eV, but 19 missed by over 1 eV, and the worst by 3.9 eV. Sorted afterwards, those with a face that is said to be made neutral by a partly filled plane, or with a warning of a field, did no better than predicting no change, and those with a gap of over 6 eV were about 1.2 eV off. The work and the dipole are unchecked. About a fifth of the library was added after this comparison: most of its magnets, ordered alloys and semimetals, every crystal of over 24 atoms, and those with Pr, Nd or a noble gas.", "properties": {"valence offset": {"bar": "missed, with a mean error in a change of 0.92 eV, against a bar of 0.35 and 1.76 for predicting no change", "least_change_taken_as_resolved": "0.95 eV"}, "conduction offset": {"bar": "missed, with a mean error in a change of 0.70 eV, against a bar of 0.35 and 1.42 for predicting no change", "least_change_taken_as_resolved": "0.95 eV"}}}, "known_limit": "Our DFT code often warns that a k-mesh, which is shifted off Γ, lacks the crystal's symmetry. For 107 bulk crystals with that warning, the HSE06 gaps were within 0.1 eV of VASP's. Its effect on the slabs is untested.", "warnings": ["Nothing tests how far the two crystals would react in time, or whether this interface could be grown. Other faces, endings or oxygen contents can give very different values."], "substrate": {"formula": "ZnTiO3", "space_group": "R-3", "lattice_lengths_A": [5.069, 5.069, 13.822], "face": "(0001)", "cells_in_the_ending": 1, "outer_planes_before_relaxing": "Zn, O₃ at 0.8 Å, Ti at 1.6 Å, Ti at 2.2 Å", "on_the_relaxed_bare_face": "each element's outermost atom lies at a depth of 0.0 Å for Zn, 0.2 Å for O and 1.1 Å for Ti", "hse06_gap_eV": 4.76, "r2scan_rvv10_gap_without_spin_orbit_coupling_eV": 3.45, "spin_orbit_coupling_included": true, "bare_ionisation_energy_eV": 7.42, "bare_electron_affinity_eV": 2.66}, "film": {"formula": "GeO2", "space_group": "P4_2/mnm", "lattice_lengths_A": [4.4, 4.4, 2.875], "face": "(101)", "cells_in_the_ending": 1, "outer_planes_before_relaxing": "O₂, Ge₂ at 0.7 Å, O₂ at 1.5 Å, O₂ at 2.4 Å", "on_the_relaxed_bare_face": "each element's outermost atom lies at a depth of 0.0 Å for O and 0.8 Å for Ge", "note": "The lattice lengths are the unstrained crystal's, and the bare levels the strained film's.", "hse06_gap_eV": 3.75, "r2scan_rvv10_gap_without_spin_orbit_coupling_eV": 2.51, "spin_orbit_coupling_included": true, "bare_ionisation_energy_eV": 8.88, "bare_electron_affinity_eV": 5.13}, "fit": "2 cells of GeO₂(101) on 2 of ZnTiO₃(0001), with [10-1] along [1-210], in 44.5 Å² and 176 atoms; the film is strained by −0.2% and −3.5% in the plane and +1.3% along its normal", "values": {"valence_offset_eV": -2.09, "conduction_offset_eV": -3.1, "work_of_separation_J_per_m2": 0.77, "shortest_distance_across_A": 2.08, "interface_dipole_eV": -0.63, "alignment": "staggered (type II), with the lower conduction edge in GeO₂ and the higher valence edge in ZnTiO₃"}, "standard_errors": {}, "definitions": {"valence_offset_eV": "The film's valence edge less the substrate's.", "conduction_offset_eV": "The film's conduction edge less the substrate's.", "work_of_separation_J_per_m2": "The energy to part the interface into two relaxed slabs, with the film still strained.", "shortest_distance_across_A": "The shortest distance between an atom of the substrate and one of the film.", "interface_dipole_eV": "How far joining raises the film's levels against the substrate's, from where a common vacuum level puts them."}, "search": ["the learned potential PET-MAD, with D3's dispersion, relaxed 32 placings, and has a work of separation of 0.93 J/m² for this one", "ZnTiO₃ ends, before relaxing and in one cell of its face, in Zn, O₃ at 0.8 Å, Ti at 1.6 Å, Ti at 2.2 Å", "GeO₂ ends, before relaxing and in one cell of its face, in O₂, Ge₂ at 0.7 Å, O₂ at 1.5 Å, O₂ at 2.4 Å"], "other_endings": [], "bonding": "shortest distance across 2.08 Å (O–Zn, the film's atom first); contacts within 1.17 times their covalent radii and 0.7 Å of both atoms' shortest: O–Zn 4.5 per nm² at 2.08–2.09 Å", "structure": {"cell_A": [[5.069, 0.0, 0.0], [0.0, 8.78, 0.0], [0.0, 0.0, 50.4]], "symbols": "Zn O O O Ti Ti O O O Zn Zn O O O Ti Ti O O O Zn Zn O O O Ti Ti O O O Zn Zn O O O Ti Ti O O O Zn Zn O O O Ti Ti O O O Zn Zn O O O Ti Ti O O O Zn Zn O O O Ti Ti O O O Zn Zn O O O Ti Ti O O O Zn O O Ge Ge O O O O Ge Ge O O O O Ge Ge O O O O Ge Ge O O O O Ge Ge O O O O Ge Ge O O O O Ge Ge O O O O Ge Ge O O O O Ge Ge O O O O Ge Ge O O O O Ge Ge O O O O Ge Ge O O O O Ge Ge O O O O Ge Ge O O O O Ge Ge O O O O Ge Ge O O", "substrate_atoms": 80, "positions_from_the_learned_potential_A": [[5.07, 8.78, 6.52], [3.21, 0.05, 6.75], [3.42, 2.76, 6.75], [0.97, 1.58, 6.75], [5.07, 2.92, 7.58], [2.53, 1.46, 8.06], [4.35, 4.33, 8.93], [4.21, 1.6, 8.93], [1.57, 2.84, 8.93], [5.07, 8.78, 9.79], [5.07, 2.93, 10.51], [3.23, 3.0, 11.35], [0.85, 1.3, 11.35], [3.52, 0.09, 11.35], [2.53, 1.46, 12.17], [5.07, 0.0, 12.73], [1.83, 2.85, 13.54], [1.68, 0.16, 13.54], [4.09, 1.38, 13.54], [-0.0, 2.93, 14.38], [2.53, 1.46, 15.13], [0.7, 1.54, 15.96], [0.85, 4.23, 15.96], [3.52, 3.01, 15.96], [-0.0, 0.0, 16.78], [-0.0, 2.93, 17.34], [4.37, 1.39, 18.15], [1.68, 3.09, 18.15], [4.09, 4.3, 18.15], [2.53, 1.46, 19.03], [0.0, 8.78, 19.78], [3.24, 0.06, 20.57], [3.38, 2.76, 20.57], [0.94, 1.57, 20.57], [5.04, 2.93, 21.48], [2.5, 1.46, 21.93], [4.32, 4.36, 22.67], [4.13, 1.62, 22.79], [1.53, 2.8, 22.79], [5.03, 0.01, 23.27], [2.53, 4.39, 6.52], [0.68, 4.44, 6.75], [0.88, 7.15, 6.75], [3.5, 5.97, 6.75], [2.53, 7.31, 7.58], [5.07, 5.85, 8.06], [1.82, 8.72, 8.93], [1.67, 5.99, 8.93], [4.11, 7.23, 8.93], [2.53, 4.39, 9.79], [2.53, 7.32, 10.51], [0.7, 7.39, 11.35], [3.39, 5.69, 11.35], [0.98, 4.48, 11.35], [5.07, 5.85, 12.17], [2.53, 4.39, 12.73], [4.37, 7.24, 13.54], [4.22, 4.55, 13.54], [1.55, 5.77, 13.54], [2.53, 7.32, 14.38], [5.07, 5.85, 15.13], [3.23, 5.93, 15.96], [3.39, 8.62, 15.96], [0.98, 7.4, 15.96], [2.53, 4.39, 16.78], [2.53, 7.32, 17.34], [1.83, 5.78, 18.15], [4.22, 7.48, 18.15], [1.55, 8.69, 18.15], [5.07, 5.85, 19.02], [2.53, 4.39, 19.78], [0.71, 4.43, 20.57], [0.87, 7.15, 20.54], [3.5, 5.96, 20.54], [2.53, 7.32, 21.46], [0.0, 5.86, 21.91], [1.78, 8.72, 22.67], [1.65, 6.0, 22.74], [4.11, 7.2, 22.74], [2.51, 4.38, 23.26], [4.4, 6.96, 43.88], [1.87, 6.3, 43.88], [3.32, 5.75, 43.05], [0.78, 7.51, 43.05], [2.25, 8.54, 42.42], [4.79, 0.33, 42.42], [0.83, 6.89, 41.32], [3.36, 6.36, 41.32], [4.87, 5.49, 40.66], [2.33, 7.76, 40.67], [3.82, 8.55, 39.92], [1.29, 0.31, 39.93], [2.37, 6.92, 38.95], [4.91, 6.34, 38.95], [1.33, 5.53, 38.23], [3.87, 7.73, 38.23], [0.27, 8.56, 37.49], [2.81, 0.31, 37.49], [3.91, 6.9, 36.52], [1.37, 6.37, 36.53], [2.85, 5.53, 35.79], [0.32, 7.73, 35.79], [1.79, 8.56, 35.05], [4.33, 0.31, 35.05], [0.36, 6.9, 34.08], [2.89, 6.37, 34.09], [4.37, 5.53, 33.35], [1.83, 7.73, 33.35], [3.31, 8.56, 32.61], [0.77, 0.31, 32.61], [1.88, 6.9, 31.65], [4.41, 6.37, 31.65], [0.82, 5.53, 30.91], [3.35, 7.73, 30.91], [4.84, 8.54, 30.17], [2.31, 0.33, 30.16], [3.4, 6.9, 29.19], [0.86, 6.36, 29.19], [2.36, 5.56, 28.48], [4.89, 7.7, 28.48], [1.32, 8.57, 27.78], [3.86, 0.32, 27.8], [4.98, 6.92, 26.7], [2.44, 6.34, 26.7], [3.99, 5.37, 26.1], [1.46, 7.89, 26.1], [2.89, 8.53, 25.28], [0.32, 0.32, 25.25], [4.4, 2.57, 43.88], [1.87, 1.91, 43.88], [3.32, 1.36, 43.05], [0.78, 3.12, 43.05], [2.25, 4.15, 42.42], [4.79, 4.72, 42.42], [0.83, 2.5, 41.32], [3.36, 1.97, 41.32], [4.87, 1.1, 40.66], [2.33, 3.37, 40.67], [3.82, 4.16, 39.92], [1.29, 4.7, 39.93], [2.37, 2.53, 38.95], [4.91, 1.95, 38.95], [1.33, 1.14, 38.23], [3.87, 3.34, 38.23], [0.27, 4.17, 37.49], [2.81, 4.7, 37.49], [3.91, 2.51, 36.52], [1.37, 1.98, 36.53], [2.85, 1.14, 35.79], [0.32, 3.34, 35.79], [1.79, 4.17, 35.05], [4.33, 4.7, 35.05], [0.36, 2.51, 34.08], [2.89, 1.98, 34.09], [4.37, 1.14, 33.35], [1.83, 3.34, 33.35], [3.31, 4.17, 32.61], [0.77, 4.7, 32.61], [1.88, 2.51, 31.65], [4.41, 1.98, 31.65], [0.82, 1.14, 30.91], [3.35, 3.34, 30.91], [4.84, 4.16, 30.16], [2.31, 4.72, 30.17], [3.39, 2.52, 29.19], [0.85, 1.96, 29.19], [2.35, 1.18, 28.48], [4.89, 3.31, 28.49], [1.32, 4.16, 27.8], [3.85, 4.69, 27.78], [4.95, 2.5, 26.7], [2.42, 1.98, 26.7], [3.94, 0.97, 26.1], [1.4, 3.5, 26.1], [2.85, 4.15, 25.25], [0.35, 4.74, 25.29]], "relaxed_positions_A": [[5.07, 8.78, 6.52], [3.21, 0.05, 6.75], [3.42, 2.76, 6.75], [0.97, 1.58, 6.75], [5.07, 2.92, 7.58], [2.53, 1.46, 8.06], [4.35, 4.33, 8.93], [4.21, 1.6, 8.93], [1.57, 2.84, 8.93], [5.07, 8.78, 9.79], [5.07, 2.93, 10.51], [3.23, 3.0, 11.35], [0.85, 1.3, 11.35], [3.52, 0.09, 11.35], [2.53, 1.46, 12.17], [5.07, 0.0, 12.73], [1.83, 2.85, 13.54], [1.68, 0.16, 13.54], [4.09, 1.38, 13.54], [0.0, 2.93, 14.38], [2.53, 1.46, 15.13], [0.7, 1.54, 15.96], [0.85, 4.23, 15.96], [3.52, 3.01, 15.96], [0.0, 0.0, 16.78], [0.0, 2.93, 17.34], [4.37, 1.39, 18.15], [1.68, 3.09, 18.15], [4.09, 4.3, 18.15], [2.54, 1.46, 19.0], [-0.01, 8.78, 19.72], [3.25, 0.06, 20.6], [3.35, 2.75, 20.61], [0.92, 1.55, 20.61], [5.02, 2.93, 21.5], [2.47, 1.45, 21.94], [4.32, 4.35, 22.66], [4.08, 1.64, 22.88], [1.49, 2.76, 22.87], [5.0, -0.01, 23.11], [2.53, 4.39, 6.52], [0.68, 4.44, 6.75], [0.88, 7.15, 6.75], [3.5, 5.97, 6.75], [2.53, 7.31, 7.58], [5.07, 5.85, 8.06], [1.82, 8.72, 8.93], [1.67, 5.99, 8.93], [4.11, 7.23, 8.93], [2.53, 4.39, 9.79], [2.53, 7.32, 10.51], [0.7, 7.39, 11.35], [3.39, 5.69, 11.35], [0.98, 4.48, 11.35], [5.07, 5.85, 12.17], [2.53, 4.39, 12.73], [4.37, 7.24, 13.54], [4.22, 4.55, 13.54], [1.55, 5.77, 13.54], [2.53, 7.32, 14.38], [5.07, 5.85, 15.13], [3.23, 5.93, 15.96], [3.39, 8.62, 15.96], [0.98, 7.4, 15.96], [2.53, 4.39, 16.78], [2.53, 7.32, 17.34], [1.83, 5.78, 18.15], [4.22, 7.48, 18.15], [1.55, 8.69, 18.15], [5.07, 5.86, 18.97], [2.53, 4.38, 19.72], [0.72, 4.4, 20.59], [0.85, 7.14, 20.53], [3.49, 5.94, 20.53], [2.52, 7.3, 21.43], [-0.01, 5.85, 21.87], [1.77, 8.69, 22.66], [1.62, 6.03, 22.74], [4.08, 7.16, 22.75], [2.48, 4.38, 23.1], [4.42, 6.95, 43.71], [1.89, 6.29, 43.71], [3.34, 5.74, 42.88], [0.81, 7.5, 42.88], [2.27, 8.53, 42.25], [4.81, 0.33, 42.25], [0.85, 6.89, 41.15], [3.39, 6.36, 41.16], [4.89, 5.49, 40.49], [2.35, 7.76, 40.5], [3.84, 8.55, 39.76], [1.31, 0.31, 39.76], [2.4, 6.91, 38.78], [4.93, 6.34, 38.78], [1.35, 5.53, 38.06], [3.89, 7.72, 38.06], [0.29, 8.55, 37.32], [2.83, 0.3, 37.32], [3.93, 6.89, 36.35], [1.39, 6.36, 36.36], [2.87, 5.53, 35.62], [0.34, 7.72, 35.62], [1.81, 8.55, 34.88], [4.35, 0.3, 34.88], [0.38, 6.89, 33.92], [2.91, 6.36, 33.92], [4.39, 5.53, 33.18], [1.86, 7.72, 33.18], [3.33, 8.55, 32.44], [0.8, 0.3, 32.44], [1.9, 6.89, 31.48], [4.43, 6.36, 31.48], [0.84, 5.53, 30.74], [3.37, 7.72, 30.74], [4.87, 8.54, 30.02], [2.34, 0.33, 30.02], [3.42, 6.9, 29.04], [0.88, 6.35, 29.04], [2.38, 5.55, 28.31], [4.91, 7.7, 28.31], [1.35, 8.55, 27.64], [3.89, 0.33, 27.64], [5.0, 6.91, 26.56], [2.47, 6.34, 26.56], [4.0, 5.37, 25.94], [1.47, 7.88, 25.94], [2.93, 8.49, 25.16], [0.36, 0.32, 25.13], [4.42, 2.56, 43.71], [1.89, 1.9, 43.71], [3.34, 1.35, 42.88], [0.81, 3.11, 42.88], [2.27, 4.14, 42.25], [4.81, 4.72, 42.25], [0.85, 2.5, 41.15], [3.39, 1.97, 41.16], [4.89, 1.1, 40.49], [2.35, 3.37, 40.5], [3.84, 4.16, 39.76], [1.31, 4.7, 39.76], [2.4, 2.52, 38.78], [4.93, 1.95, 38.78], [1.35, 1.14, 38.06], [3.89, 3.33, 38.06], [0.29, 4.16, 37.32], [2.83, 4.69, 37.32], [3.93, 2.5, 36.35], [1.39, 1.97, 36.36], [2.87, 1.14, 35.62], [0.34, 3.33, 35.62], [1.81, 4.16, 34.88], [4.35, 4.69, 34.88], [0.38, 2.5, 33.92], [2.91, 1.97, 33.92], [4.39, 1.14, 33.18], [1.86, 3.33, 33.18], [3.33, 4.16, 32.44], [0.8, 4.69, 32.44], [1.9, 2.5, 31.48], [4.43, 1.97, 31.48], [0.84, 1.14, 30.74], [3.37, 3.33, 30.74], [4.87, 4.14, 30.01], [2.33, 4.71, 30.02], [3.42, 2.51, 29.04], [0.88, 1.96, 29.04], [2.38, 1.17, 28.31], [4.92, 3.3, 28.31], [1.35, 4.14, 27.64], [3.88, 4.69, 27.64], [4.98, 2.5, 26.54], [2.44, 1.97, 26.55], [3.95, 0.98, 25.91], [1.41, 3.49, 25.91], [2.89, 4.14, 25.13], [0.38, 4.76, 25.16]], "largest_force_eV_per_A": 0.078}, "run_times": ["structure search with the learned potential PET-MAD and D3 (176 atoms): 568 s on 16 vCPUs (AMD EPYC).", "r²SCAN+rVV10 potentials and edges of a bulk crystal in our DFT code, 2 runs (6 to 10 atoms): 4 to 10 s each on 16 vCPUs (AMD EPYC).", "HSE06 band edges of a bulk crystal in our DFT code, 2 runs (6 to 10 atoms): 5 to 10 s each on 16 vCPUs (AMD EPYC).", "r²SCAN+rVV10 relaxation of a slab in our DFT code, 3 runs (80 to 176 atoms): 75 to 876 s each on 16 vCPUs (Intel Xeon).", "r²SCAN+rVV10 single point of a slab in our DFT code, 3 runs (80 to 176 atoms): 49 to 302 s each on 16 vCPUs (Intel Xeon)."]}